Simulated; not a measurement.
{"formula": "AgAlSiSe4", "space_group": "I-4", "property": "phonon spectrum", "method": {"name": "harmonic phonons by finite displacements in r²SCAN+rVV10", "program": "The DFT code for the forces and phonopy 4.13 for the interpolation, with our own scripts for the force constants and sums", "known_error": "In our tests of r²SCAN on insulators without moments, the highest optical frequency at Γ, without any longitudinal shift, was typically 1.3% from the measured one (91 crystals) and the entropy at 298 K 1.2% (62), with nine in ten within about 6 and 4%, but one soft polar mode was 30% too low."}, "notes": ["The force constants are from frozen waves at 4 distinct wavevectors, on a superlattice that is at least 11 Å across.", "The LO–TO splitting is from Born charges and ε∞ found by perturbation theory with r²SCAN.", "The optical frequencies at Γ are without the shift of the longitudinal modes.", "The sums over the modes are given whether or not the crystal survives to each temperature, and leave out anharmonicity and thermal expansion.", "An instability between the calculated wavevectors could be missed, as could a weak one to a uniform strain.", "The Debye temperature is that of a Debye spectrum with the same mean frequency, and can lie far from the usual one, which rests on the sound waves.", "The dispersion's lines are in the reciprocal axes of the conventional cell, and run from Γ up to the wave that doubles the primitive cell. A point with * is interpolated, which is least sure for the lowest branches, and can make a real mode imaginary. At ζ = 0 the longitudinal modes have their shift for that direction.", "Wavevectors q are in the reciprocal axes of the conventional cell.", "The remaining notes are on the crystal's structure and ground state.", "r²SCAN+rVV10 puts Cu's and Ag's filled d levels too high, so such a compound's gap is typically 0.6 to 1.1 eV too narrow, and can close."], "values": {"has_imaginary_modes": false, "highest_frequency_cm-1": 436, "optical_frequencies_at_gamma_cm-1": [51, 51, 71, 135, 135, 136, 136, 153, 153, 181, 182, 226, 298, 355, 355, 407, 407, 421], "highest_longitudinal_frequency_at_gamma_cm-1": 436, "frequencies_at_zone_boundary_cm-1": {"q = (1/2, 0, 1/2)": [38, 47, 57, 64, 73, 92, 110, 124, 133, 136, 138, 158, 182, 189, 221, 302, 353, 374, 410, 421, 435], "q = (0, 0, 1)": [40, 40, 57, 81, 81, 103, 109, 113, 113, 148, 151, 151, 166, 186, 219, 327, 349, 349, 435, 435, 436], "q = (1/2, 1/2, 0)": [42, 46, 51, 60, 75, 84, 95, 118, 139, 147, 150, 156, 177, 197, 219, 300, 359, 380, 408, 424, 435]}, "dispersion_cm-1": {"(ζ, 0, 0)": {"ζ = 0": [0, 0, 0, 51, 52, 71, 135, 135, 136, 136, 153, 156, 181, 182, 226, 298, 355, 371, 407, 421, 429], "ζ = 1/4*": [31, 31, 48, 52, 61, 76, 117, 129, 133, 139, 147, 160, 183, 185, 225, 297, 355, 373, 409, 420, 430], "ζ = 1/2*": [42, 52, 56, 64, 75, 90, 103, 122, 133, 135, 139, 162, 180, 190, 220, 302, 353, 374, 413, 420, 434], "ζ = 3/4*": [43, 49, 57, 73, 76, 100, 102, 119, 127, 141, 145, 155, 172, 189, 219, 316, 351, 361, 426, 429, 435], "ζ = 1": [40, 40, 57, 81, 81, 103, 109, 113, 113, 148, 151, 151, 166, 186, 219, 327, 349, 349, 435, 435, 436]}, "(ζ, ζ, 0)": {"ζ = 0": [0, 0, 0, 51, 52, 71, 135, 135, 136, 136, 153, 156, 181, 182, 226, 298, 355, 371, 407, 421, 429], "ζ = 1/8*": [22, 25, 36, 52, 56, 73, 125, 128, 136, 140, 153, 155, 182, 184, 225, 297, 355, 372, 410, 420, 428], "ζ = 1/4*": [38, 44, 52, 56, 70, 79, 110, 118, 131, 141, 152, 155, 185, 188, 223, 298, 356, 374, 416, 418, 427], "ζ = 3/8*": [43, 47, 52, 60, 75, 84, 98, 116, 137, 141, 152, 153, 182, 194, 221, 299, 358, 378, 412, 422, 432], "ζ = 1/2": [42, 46, 51, 60, 75, 84, 95, 118, 139, 147, 150, 156, 177, 197, 219, 300, 359, 380, 408, 424, 435]}, "(0, 0, ζ)": {"ζ = 0": [0, 0, 0, 51, 51, 71, 135, 135, 136, 140, 153, 153, 181, 184, 226, 328, 355, 355, 407, 407, 436], "ζ = 1/4*": [19, 19, 31, 54, 54, 72, 130, 133, 133, 143, 153, 153, 180, 183, 225, 328, 354, 354, 412, 412, 436], "ζ = 1/2*": [33, 33, 51, 61, 61, 81, 121, 126, 126, 146, 152, 152, 175, 184, 223, 328, 351, 351, 422, 422, 436], "ζ = 3/4*": [39, 39, 56, 74, 74, 96, 113, 118, 118, 147, 151, 151, 169, 186, 220, 328, 350, 350, 431, 431, 436], "ζ = 1": [40, 40, 57, 81, 81, 103, 109, 113, 113, 148, 151, 151, 166, 186, 219, 327, 349, 349, 435, 435, 436]}}, "density_of_states": {"bin_width_cm-1": 25, "percent_of_modes": [0, 9, 13, 7, 8, 13, 7, 9, 5, 0, 0, 1, 4, 0, 9, 1, 8, 6]}, "mean_frequency_cm-1": 193, "mean_frequency_by_element_cm-1": {"Ag": 78, "Al": 305, "Si": 364, "Se": 151}, "debye_temperature_of_the_mean_frequency_K": 370, "widest_gap_cm-1": 71, "branch_groups": [{"branches": 14, "range_cm-1": [0, 198], "kinetic_energy_percent": {"Se": 71, "Ag": 21}}, {"branches": 1, "range_cm-1": [218, 226], "kinetic_energy_percent": {"Se": 98}}, {"branches": 1, "range_cm-1": [297, 328], "kinetic_energy_percent": {"Al": 74, "Se": 24}}, {"branches": 2, "range_cm-1": [349, 380], "kinetic_energy_percent": {"Al": 69, "Se": 21, "Si": 10}}, {"branches": 3, "range_cm-1": [407, 436], "kinetic_energy_percent": {"Si": 76, "Se": 15}}], "zero_point_energy_meV_per_atom": 35.9, "vibrational_free_energy_meV_per_atom": {"50 K": 35, "100 K": 30, "200 K": 9, "298 K": -21, "600 K": -158, "1000 K": -397}, "vibrational_entropy_J_per_K_mol_atoms": {"50 K": 5.4, "100 K": 13.4, "200 K": 25.7, "298 K": 34.4, "600 K": 50.9, "1000 K": 63.5}, "isochoric_heat_capacity_J_per_K_mol_atoms": {"50 K": 8.4, "100 K": 14.8, "200 K": 20.5, "298 K": 22.6, "600 K": 24.3, "1000 K": 24.7}, "isochoric_specific_heat_at_298_K_J_per_g_K": 0.331, "mean_on_site_force_constant_N_per_m": {"Ag": 52, "Al": 166, "Si": 243, "Se": 142}, "rms_displacement_along_one_axis_at_298_K_Å": {"Ag": 0.15, "Al": 0.109, "Si": 0.096, "Se": 0.109}, "rms_displacement_along_one_axis_at_0_K_Å": {"Ag": 0.051, "Al": 0.054, "Si": 0.049, "Se": 0.045}, "rms_displacement_by_axis_at_298_K_Å": {"Ag": {"c": 0.155, "perpendicular to c": 0.148}, "Al": {"c": 0.104, "perpendicular to c": 0.111}, "Si": {"c": 0.098, "perpendicular to c": 0.096}, "Se": {"c": 0.112, "perpendicular to c": 0.107}}}, "structure": {"cell": {"a": 5.766, "c": 10.184}, "sites": [["Ag", "2a", 0, 0, 0], ["Al", "2c", 0, 0.5, 0.25], ["Si", "2b", 0, 0, 0.5], ["Se", "8g", 0.2166, 0.2304, 0.6354]], "relaxed_in": "r²SCAN+rVV10", "starting_structure": "a guess, made by putting other elements into a structure that a learned potential had relaxed, and scaling its cell"}, "ground_state": {"method": "r²SCAN+rVV10", "program": "dft", "energy_above_hull_meV_per_atom": 0, "magnetic_order": "none"}, "notes_on_the_results": {"notes": ["The zone's boundary is listed only where a wave doubles the cell. The softest mode there has 51% of its kinetic energy on Se and 42% on Ag. Ag moves furthest."]}, "run_times": {"this_property": ["r²SCAN+rVV10 single point, 13 runs (7 atoms, 128 k-points): 17 to 27 s each on 4 vCPUs (AMD EPYC), summing to 4.8 min.", "r²SCAN+rVV10 single point, 38 runs (14 atoms, 64 k-points): 9 to 20 s each on 16 vCPUs (AMD EPYC), summing to 7.8 min.", "r²SCAN DFPT permittivity and Born charges with their ground state (7 atoms, 5×5×5 k-mesh, further k-points of its own for the field's response): 17 s on 16 vCPUs (AMD EPYC).", "phonopy, phonon spectrum and thermal properties from given force constants (7 atoms): 2 s on 4 vCPUs (Intel Xeon).", "phonopy, phonon density of states from given force constants (7 atoms): 2 s on 4 vCPUs (Intel Xeon).", "phonopy, phonon dispersion from given force constants (7 atoms): 1 s on 4 vCPUs (AMD EPYC).", "Together these used 2.5 vCPU-hours."]}}